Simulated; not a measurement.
{"formula": "Tl5At3Br2", "space_group": "C2/m", "property": "Bader charges", "method": {"name": "r²SCAN+rVV10, with Bader's analysis of the density", "program": "our DFT code", "known_error": "In our tests on over 100 crystals, our DFT code's and VASP's mean charges of an element differed by 0.01 e in the median, and by about 0.3 e at most, in perchlorates, where our DFT code's match a calculation with all the electrons."}, "notes": ["Sites are numbered by element in the order of the structure's list, and are given only where an element's atoms differ by 0.05 e or more.", "A Bader charge is not an oxidation state: in a salt it's usually smaller, and in an alloy it also counts how the atoms share the space.", "Our own script averages the atoms' charges, and gives any maximum of the density on a bond between two like atoms of a non-metal or metalloid to those atoms.", "The values leave out spin–orbit coupling.", "The remaining notes are on the crystal's structure and ground state.", "Nearly all the compounds of At from which the hull is built are copies of like elements' compounds, so a missing competing phase is likelier than usual.", "Spin–orbit coupling, left out unless a result names it, is strong in At. In our r²SCAN tests it raised four astatides' formation energies by 0.2 eV per At atom, lowered KAtF₄'s by as much, and narrowed the astatides' gaps by up to 0.9 eV.", "Without spin–orbit coupling, the gap in r²SCAN+rVV10 of a halide of Tl or Pb is typically about 10% too narrow.", "With spin–orbit coupling a gap in r²SCAN+rVV10 is usually too narrow, so it needn't be nearer the real one than the gap without."], "values": {"mean_charges_e": {"Tl": 0.58, "At": -0.52, "Br": -0.67}, "charges_of_unlike_sites_e": {"Tl1": 0.62, "Tl2": 0.6, "Tl3": 0.54}, "mean_basin_volumes_Å3": {"Tl": 33.5, "At": 52.6, "Br": 38.7}}, "structure": {"cell": {"a": 16.176, "b": 4.91, "c": 11.566, "beta": 118.69}, "sites": [["Tl", "2a", 0, 0, 0], ["Tl", "4i", 0.193, 0, 0.8248], ["Tl", "4i", 0.4052, 0, 0.6198], ["At", "2c", 0, 0, 0.5], ["At", "4i", 0.2146, 0, 0.2981], ["Br", "4i", 0.4055, 0, 0.09]], "relaxed_in": "r²SCAN+rVV10", "starting_structure": "a guess, made by putting other elements into another crystal's structure, with its cell estimated from like compounds, by learned potentials and a fit to DFT's volumes"}, "ground_state": {"method": "r²SCAN+rVV10", "program": "our DFT code", "energy_above_hull_meV_per_atom": 28, "magnetic_order": "none"}, "run_times": {"this_property": ["Our DFT code, r²SCAN+rVV10 single point with Bader charges (10 atoms, 108 k-points): 14 s on 16 vCPUs (Intel Xeon)."]}}